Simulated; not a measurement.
{"formula": "Ti5GaGe3", "space_group": "P6_3/mcm", "property": "Bader charges", "method": {"name": "r²SCAN, with Bader's analysis of the density", "program": "our DFT code", "known_error": "In our tests on over 100 crystals, our DFT code's and VASP's mean charges of an element differed by 0.01 e in the median, and by about 0.3 e at most, in perchlorates, where our DFT code's match a calculation with all the electrons."}, "notes": ["Sites are numbered by element in the order of the structure's list, and are given only where an element's atoms differ by 0.05 e or more.", "A Bader charge is not an oxidation state: in a salt it's usually smaller, and in an alloy it also counts how the atoms share the space.", "Our own script averages the atoms' charges, and gives any maximum of the density on a bond between two like atoms of a non-metal or metalloid to those atoms.", "Electrons between the atoms, as in an electride, count as an atom's unless the density has a maximum there."], "caution": "The crystal's structure or ground state is in some doubt; see the notes after the results.", "structure": {"cell": {"a": 7.796, "c": 5.337}, "sites": [["Ti", "4d", "1/3", "2/3", 0], ["Ti", "6g", 0.277, 0, 0.25], ["Ge", "6g", 0.6141, 0, 0.25], ["Ga", "2b", 0, 0, 0]], "relaxed_in": "r²SCAN", "starting_structure": "a guess, made by putting other elements into a known structure and scaling its cell"}, "values": {"mean_charges_e": {"Ti": 1.15, "Ga": -0.94, "Ge": -1.6}, "charges_of_unlike_sites_e": {"Ti1": 1.04, "Ti2": 1.22}, "mean_basin_volumes_Å3": {"Ti": 11.2, "Ge": 22.4, "Ga": 17.3}}, "ground_state": {"method": "r²SCAN", "program": "our DFT code", "energy_above_hull_meV_per_atom": 18, "magnetic_order": "antiferromagnetic", "kind_of_order_is_decided_in_this_method": false}, "notes_on_the_results": {"notes": ["The remaining notes are on the crystal's structure and ground state.", "The magnetic order is undecided, since the lowest states are too close to rank with confidence. Only some starts reach its moments, and DFT often gives such a metal moments that the real one lacks, so this one's may not be real."]}, "run_times": {"this_property": ["Our DFT code, r²SCAN single point with Bader charges (36 atoms, 245 k-points, spin-polarised): 3.3 min on 16 vCPUs (Intel Xeon)."]}}